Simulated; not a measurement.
{"material": "C2/c BiO₂(100) on Pmc2₁ AlGaN₂(100) [wurtzite (11-20)]", "family": "junctions of semiconductors and insulators", "design": {"substrate": "AlGaN2", "film": "BiO2", "fit": 1}, "method": "One abrupt interface between two stoichiometric slabs in vacuum, at 0 K, with the film strained to the substrate. Indices are on the axes of each space group's standard setting. Each crystal was relaxed beforehand in r²SCAN+rVV10 in VASP. The learned potential PET-MAD ranked its faces and endings, and with D3 chose the arrangement, and but for magnetic metals and some other magnets set the film's thinning and inner displacements and each slab's far face, which DFT holds as they are. r²SCAN+rVV10 in our DFT code (PAW, 480 eV, dipole correction) relaxed up to 6 Å on each side of the interface, and the same atoms of each slab alone, for up to three pairs of endings. The values are those of the pair with the highest work of separation less the cost of its two cuts, which is the potential's less what the bare slabs gain in DFT. Band edges are those of the unstrained bulk crystals in HSE06, plus any spin–orbit shift from r²SCAN in VASP, lined up by the atoms' potentials in each slab's middle, and followed to the interface along any field there.", "check_against_measurements": {"summary": "The valence offsets were compared with published measurements on 103 pairs, whatever face was measured, and the conduction offsets on 40, many of them derived from measured gaps. They were 0.91 and 0.93 eV off (root mean square). Half of the valence offsets were within 0.38 eV, but 19 missed by over 1 eV, and the worst by 3.9 eV. Sorted afterwards, those with a face that is said to be made neutral by a partly filled plane, or with a warning of a field, did no better than predicting no change, and those with a gap of over 6 eV were about 1.2 eV off. The work and the dipole are unchecked. About a fifth of the library was added after this comparison: most of its magnets, ordered alloys and semimetals, every crystal of over 24 atoms, and those with Pr, Nd or a noble gas.", "properties": {"valence offset": {"bar": "missed, with a mean error in a change of 0.92 eV, against a bar of 0.35 and 1.76 for predicting no change", "least_change_taken_as_resolved": "0.95 eV"}, "conduction offset": {"bar": "missed, with a mean error in a change of 0.70 eV, against a bar of 0.35 and 1.42 for predicting no change", "least_change_taken_as_resolved": "0.95 eV"}}}, "known_limit": "Our DFT code often warns that a k-mesh, which is shifted off Γ, lacks the crystal's symmetry. For 107 bulk crystals with that warning, the HSE06 gaps were within 0.1 eV of VASP's. Its effect on the slabs is untested.", "warnings": ["Under this face, AlGaN₂'s ordered cell has planes with unlike shares of Ga and Al, where a random alloy's are alike. So its bare levels and the values belong to this ordering and ending, and needn't be the alloy's.", "AlGaN₂ is a small ordered cell, which stands for a crystal whose mixed atoms are usually disordered. Its gap and band edges may differ from a random one's by a few tenths of an eV.", "Nothing tests how far the two crystals would react in time, or whether this interface could be grown. Other faces, endings or oxygen contents can give very different values."], "caution": "Some of these results are doubtful; see the notes after them.", "substrate": {"formula": "AlGaN2", "space_group": "Pmc2_1", "lattice_lengths_A": [3.141, 5.435, 5.088], "face": "(100)", "cells_in_the_ending": 1, "outer_planes_before_relaxing": "Al₂N₂, Ga₂N₂ at 1.6 Å", "on_the_relaxed_bare_face": "each element's outermost atom lies at a depth of 0.0 Å for N, 0.2 Å for Al and 1.5 Å for Ga", "hse06_gap_eV": 4.39, "r2scan_rvv10_gap_without_spin_orbit_coupling_eV": 3.55, "spin_orbit_coupling_included": true, "bare_ionisation_energy_eV": 6.69, "bare_electron_affinity_eV": 2.3}, "film": {"formula": "BiO2", "space_group": "C2/c", "lattice_lengths_A": [12.357, 5.165, 5.562], "face": "(100)", "cells_in_the_ending": 1, "outer_planes_before_relaxing": "Bi, O₂ at 1.1 Å, O₂ at 2.1 Å, Bi₂ at 2.9 Å (the cut goes through a plane of Bi₂, and leaves it partly filled, with Bi)", "on_the_relaxed_bare_face": "each element's outermost atom lies at a depth of 0.0 Å for Bi and 0.5 Å for O", "note": "The lattice lengths are the unstrained crystal's, and the bare levels the strained film's.", "hse06_gap_eV": 2.31, "r2scan_rvv10_gap_without_spin_orbit_coupling_eV": 1.63, "spin_orbit_coupling_included": true, "bare_ionisation_energy_eV": 6.15, "bare_electron_affinity_eV": 3.85}, "fit": "1 cell of BiO₂(100) on 1 of AlGaN₂(100), with [010] along [001], in 27.7 Å² and 96 atoms; the film is strained by −1.5% and −2.3% in the plane and +1.5% along its normal", "values": {"valence_offset_eV": -1.13, "conduction_offset_eV": -3.21, "work_of_separation_J_per_m2": 1.34, "shortest_distance_across_A": 1.88, "interface_dipole_eV": -1.67, "alignment": "staggered (type II), with the lower conduction edge in BiO₂ and the higher valence edge in AlGaN₂"}, "standard_errors": {}, "definitions": {"valence_offset_eV": "The film's valence edge less the substrate's.", "conduction_offset_eV": "The film's conduction edge less the substrate's.", "work_of_separation_J_per_m2": "The energy to part the interface into two relaxed slabs, with the film still strained.", "shortest_distance_across_A": "The shortest distance between an atom of the substrate and one of the film.", "interface_dipole_eV": "How far joining raises the film's levels against the substrate's, from where a common vacuum level puts them."}, "search": ["the learned potential PET-MAD, with D3's dispersion, relaxed 32 placings of 2 pairs of endings, and has a work of separation of 1.59 J/m² for this one", "AlGaN₂ ends, before relaxing and in one cell of its face, in Al₂N₂, Ga₂N₂ at 1.6 Å", "BiO₂ ends, before relaxing and in one cell of its face, in Bi, O₂ at 1.1 Å, O₂ at 2.1 Å, Bi₂ at 2.9 Å (the cut goes through a plane of Bi₂, and leaves it partly filled, with Bi)", "AlGaN₂'s indices are on its ordered cell's axes, and its (100) is the (11-20) face of its parent wurtzite"], "other_endings": ["in the same DFT with AlGaN₂ ending in Ga₂N₂, Al₂N₂ at 1.6 Å, which ranks 0.35 J/m² behind: valence offset −0.71 eV, conduction offset −2.79 eV, dipole −1.53 eV and work of separation 1.00 J/m², with a bare ionisation energy of 6.97 eV for AlGaN₂ and O–Ga nearest across (its joined cell's furthest atom, of Bi, moved 0.63 Å)"], "bonding": "shortest distance across 1.88 Å (O–Al, the film's atom first); contacts within 1.17 times their covalent radii and 0.7 Å of both atoms' shortest: O–Al 7.2 per nm² at 1.88–1.95 Å, Bi–N 3.6 per nm² at 2.18 Å", "structure": {"cell_A": [[5.088, 0.0, 0.0], [0.0, 5.435, 0.0], [0.0, 0.0, 56.0]], "symbols": "Ga Ga N N Al Al N N Ga Ga N N Al Al N N Ga Ga N N Al Al N N Ga Ga N N Al Al N N Ga Ga N N Al Al N N Ga Ga N N Al Al N N Bi O O O O Bi Bi O O O O Bi Bi O O O O Bi Bi O O O O Bi Bi O O O O Bi Bi O O O O Bi Bi O O O O Bi Bi O O O O Bi", "substrate_atoms": 48, "positions_from_the_learned_potential_A": [[4.97, 4.7, 7.52], [2.42, 0.74, 7.52], [3.16, 4.48, 7.34], [0.62, 0.95, 7.34], [2.54, 3.6, 8.85], [0.0, 1.84, 8.85], [0.66, 3.59, 8.87], [3.2, 1.85, 8.87], [5.08, 4.53, 10.47], [2.54, 0.91, 10.47], [3.12, 4.48, 10.45], [0.58, 0.95, 10.45], [2.54, 3.62, 12.02], [5.09, 1.82, 12.02], [0.65, 3.58, 12.02], [3.19, 1.85, 12.02], [5.09, 4.52, 13.59], [2.54, 0.92, 13.59], [3.12, 4.49, 13.59], [0.58, 0.94, 13.59], [2.54, 3.62, 15.16], [5.09, 1.82, 15.16], [0.66, 3.58, 15.16], [3.2, 1.85, 15.16], [5.09, 4.52, 16.73], [2.54, 0.92, 16.73], [3.12, 4.49, 16.73], [0.58, 0.94, 16.73], [2.54, 3.62, 18.3], [5.09, 1.82, 18.3], [0.66, 3.58, 18.3], [3.2, 1.85, 18.3], [5.08, 4.53, 19.85], [2.54, 0.92, 19.89], [3.13, 4.5, 19.88], [0.58, 0.94, 19.87], [2.55, 3.62, 21.47], [0.0, 1.82, 21.45], [0.66, 3.58, 21.37], [3.2, 1.85, 21.45], [5.06, 4.55, 22.88], [2.57, 0.94, 23.1], [3.13, 4.51, 23.07], [0.61, 0.93, 23.02], [2.48, 3.52, 24.63], [5.09, 1.9, 24.55], [0.69, 3.56, 24.3], [3.28, 1.9, 24.55], [2.88, 4.35, 48.66], [1.96, 2.52, 48.15], [1.02, 5.16, 48.12], [3.53, 0.25, 46.99], [4.27, 3.19, 47.15], [2.68, 2.05, 46.29], [0.24, 4.78, 46.25], [1.83, 3.74, 45.36], [1.02, 1.08, 45.43], [3.53, 1.57, 44.45], [4.47, 4.29, 44.41], [0.13, 2.43, 43.31], [2.78, 5.14, 43.31], [4.44, 0.59, 42.2], [3.56, 3.31, 42.2], [1.08, 3.85, 41.2], [1.83, 1.14, 41.2], [0.18, 0.11, 40.34], [2.73, 2.83, 40.34], [4.38, 1.8, 39.48], [3.62, 4.52, 39.48], [1.01, 5.07, 38.48], [1.9, 2.35, 38.48], [2.67, 0.51, 37.37], [0.24, 3.22, 37.37], [1.9, 4.1, 36.26], [1.02, 1.39, 36.25], [3.63, 1.94, 35.25], [4.37, 4.65, 35.25], [2.73, 3.63, 34.4], [0.19, 0.91, 34.4], [1.83, 5.32, 33.54], [1.08, 2.6, 33.54], [3.55, 3.15, 32.54], [4.44, 0.43, 32.54], [0.13, 4.03, 31.43], [2.78, 1.31, 31.42], [4.49, 2.15, 30.29], [3.48, 4.84, 30.33], [0.98, 5.35, 29.08], [1.89, 2.63, 29.12], [0.17, 1.69, 28.39], [2.72, 4.41, 28.44], [4.48, 3.48, 27.71], [3.57, 0.71, 27.69], [0.7, 1.42, 26.2], [2.08, 4.2, 26.37], [5.05, 4.77, 26.01]], "relaxed_positions_A": [[4.97, 4.7, 7.52], [2.42, 0.74, 7.52], [3.16, 4.48, 7.34], [0.62, 0.95, 7.34], [2.54, 3.6, 8.85], [0.0, 1.84, 8.85], [0.66, 3.59, 8.87], [3.2, 1.85, 8.87], [5.08, 4.53, 10.47], [2.54, 0.91, 10.47], [3.12, 4.48, 10.45], [0.58, 0.95, 10.45], [2.54, 3.62, 12.02], [5.09, 1.82, 12.02], [0.65, 3.58, 12.02], [3.19, 1.85, 12.02], [5.09, 4.52, 13.59], [2.54, 0.92, 13.59], [3.12, 4.49, 13.59], [0.58, 0.94, 13.59], [2.54, 3.62, 15.16], [5.09, 1.82, 15.16], [0.66, 3.58, 15.16], [3.2, 1.85, 15.16], [5.09, 4.52, 16.73], [2.54, 0.92, 16.73], [3.12, 4.49, 16.73], [0.58, 0.94, 16.73], [2.54, 3.62, 18.3], [5.09, 1.82, 18.3], [0.66, 3.58, 18.3], [3.2, 1.85, 18.3], [5.08, 4.53, 19.84], [2.54, 0.92, 19.89], [3.13, 4.5, 19.88], [0.58, 0.94, 19.88], [2.54, 3.62, 21.47], [-0.0, 1.82, 21.45], [0.66, 3.58, 21.38], [3.19, 1.85, 21.46], [5.05, 4.56, 22.87], [2.56, 0.93, 23.09], [3.12, 4.5, 23.08], [0.6, 0.94, 23.04], [2.47, 3.51, 24.61], [5.07, 1.91, 24.55], [0.67, 3.58, 24.32], [3.27, 1.89, 24.57], [2.9, 4.32, 48.63], [1.98, 2.49, 48.11], [1.04, 5.13, 48.09], [3.55, 0.22, 46.96], [4.29, 3.16, 47.12], [2.7, 2.02, 46.25], [0.26, 4.75, 46.22], [1.85, 3.71, 45.32], [1.04, 1.06, 45.39], [3.55, 1.55, 44.41], [4.49, 4.27, 44.38], [0.15, 2.4, 43.28], [2.8, 5.11, 43.28], [4.46, 0.56, 42.17], [3.58, 3.28, 42.16], [1.1, 3.83, 41.16], [1.85, 1.11, 41.17], [0.2, 0.08, 40.31], [2.75, 2.8, 40.31], [4.39, 1.78, 39.45], [3.64, 4.49, 39.45], [1.03, 5.04, 38.45], [1.92, 2.32, 38.45], [2.69, 0.48, 37.34], [0.26, 3.2, 37.33], [1.92, 4.08, 36.22], [1.04, 1.36, 36.22], [3.65, 1.91, 35.22], [4.39, 4.63, 35.22], [2.75, 3.6, 34.36], [0.2, 0.88, 34.36], [1.85, 5.29, 33.51], [1.1, 2.58, 33.51], [3.57, 3.12, 32.5], [4.46, 0.41, 32.5], [0.15, 4.0, 31.39], [2.8, 1.28, 31.39], [4.5, 2.13, 30.3], [3.5, 4.82, 30.34], [1.02, 5.39, 29.15], [1.87, 2.68, 29.19], [0.18, 1.69, 28.38], [2.72, 4.41, 28.44], [4.51, 3.5, 27.76], [3.53, 0.74, 27.77], [0.71, 1.44, 26.22], [2.08, 4.2, 26.39], [5.06, 4.76, 26.01]], "largest_force_eV_per_A": 0.028}, "notes_on_the_results": {"warnings": ["BiO₂'s bare levels, and so the dipole, are those of its partly filled plane, and may be far from a real surface's. So may the line-up, where the crystals hardly bond."]}, "run_times": ["structure search with the learned potential PET-MAD and D3 (96 atoms): 226 s on 16 vCPUs (AMD EPYC).", "r²SCAN+rVV10 potentials and edges of a bulk crystal in our DFT code, 2 runs (8 to 12 atoms): 5 to 20 s each on 16 vCPUs (AMD EPYC).", "HSE06 band edges of a bulk crystal in our DFT code, 2 runs (8 to 12 atoms): 7 to 13 s each on 16 vCPUs (AMD EPYC).", "r²SCAN+rVV10 relaxation of a slab in our DFT code, 5 runs (48 to 96 atoms): 31 to 278 s each on 16 vCPUs (AMD EPYC).", "r²SCAN+rVV10 single point of a slab in our DFT code, 5 runs (48 to 96 atoms): 14 to 83 s each on 16 vCPUs (AMD EPYC)."]}